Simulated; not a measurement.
{"formula": "CaNi2Al4", "space_group": "Pnma", "property": "orbital make-up of the electronic states", "method": {"name": "r²SCAN, with Löwdin's projections of the states", "program": "our DFT code", "known_error": "In our tests on 61 crystals, our DFT code and VASP agreed within 0.05 eV on a centre and 1 point on a share nine times in ten, but another choice of orbitals often changes a share by 10 to 60% of itself, and typically moves a centre by 0.1 eV, or by 0.3 for an early metal's d and 0.7 for a metal's p."}, "notes": ["Our DFT code projects the states on free atoms' orbitals, made orthogonal by Löwdin's method, and our own script averages over energy, so counts and shares are approximate.", "A shell's centre is the mean energy of the middle 80% of its filled states, over all its element's atoms, and its marks are the means around their 10% and 90% points. Its count includes its share of the bonds, so a formally empty shell has one too.", "Energies are from the Fermi level, and states are counted down to −12 eV, or −17 for Al 3p. A shell may have gaps between its marks, so its centre is a mean and needn't be a level. Weight in a distant band can pull a mark far out, and the centre too.", "Densities of states are of both spins, and are converged to about 5%, except beside narrow peaks and in dips. Those at the Fermi level are averaged over about 0.1 eV, so beside a steep edge they take in its tail.", "The rest of the states lies in shells that aren't named, such as most elements' outer s, or in no orbital, as between the atoms. Most metals' empty p shells aren't projected on, so their neighbours' counts and shares take in part of that weight.", "The empty d shell of Ca is projected on for the shares, and not for the counts.", "The d shell of Ca is wide enough to take in part of the neighbours' states, so its weight at the Fermi level can be too high."], "structure": {"cell": {"a": 16.73, "b": 4.13, "c": 6.415}, "sites": [["Ca", "4c", 0.1389, 0.25, 0.0218], ["Ni", "4c", 0.2176, 0.25, 0.5337], ["Ni", "4c", 0.4618, 0.25, 0.7496], ["Al", "4c", 0.0733, 0.25, 0.5015], ["Al", "4c", 0.3029, 0.25, 0.231], ["Al", "4c", 0.3128, 0.25, 0.831], ["Al", "4c", 0.4686, 0.25, 0.3344]], "relaxed_in": "r²SCAN", "starting_structure": "a guess, made by putting other elements into a known structure and scaling its cell"}, "values": {"filled_shells": {"Ni 3d": {"electrons_per_atom": 9.0, "centre_eV": -2.04, "lower_mark_eV": -3.2, "upper_mark_eV": -1.1}, "Al 3p": {"electrons_per_atom": 2.3, "centre_eV": -3.14, "lower_mark_eV": -6.9, "upper_mark_eV": -0.5}}, "states_at_the_fermi_level_per_eV_per_atom": 0.37, "mean_states_per_eV_per_atom_in_ranges_from_the_fermi_level": {"−1.5 to 0 eV": 0.63, "−0.3 to 0 eV": 0.45, "0 to 0.3 eV": 0.38, "0 to 1.5 eV": 0.32}, "shares_at_the_fermi_level_percent": {"Al 3p": 46, "Ni 3d": 26, "Ca 3d": 15, "the rest": 13}, "states_at_the_fermi_level_per_eV_per_atom_of_its_element": {"Ca 3d": 0.38, "Ni 3d": 0.33, "Al 3p": 0.3}}, "ground_state": {"method": "r²SCAN", "program": "our DFT code", "energy_above_hull_meV_per_atom": 122, "magnetic_order": "none"}, "notes_on_the_results": {"notes": ["Within 1.5 eV of the Fermi level the density of states, per eV and atom and averaged over about 0.1 eV, is highest (1.10) at the lower end of that range. Within 1.5 eV of the Fermi level it is lowest (0.18) at the upper end of that range."]}, "run_times": {"this_property": ["Our DFT code, r²SCAN single point with density of states, 2 runs (28 atoms, 162 k-points, 640-point k-mesh for the density of states): 2.4 to 2.7 min each on 16 vCPUs (Intel Xeon).", "Of these, the runs added for the analysis of the shells (methods run: r²SCAN) used 39 vCPU-minutes.", "Of these, the runs added for the analysis of the Fermi level (methods run: r²SCAN) used 43 vCPU-minutes.", "A calculation may also rest on runs that weren't added for it."]}}